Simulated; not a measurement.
{"series": "Wet etching of Si(SiH₃)(OH)₂–SiH₃ by F⁻", "what_changes": "the number of explicit waters", "about": "These values are gathered from the members' own records, and the series may have further members that aren't given here. A pair of members is compared in the methods that have both. The methods disagree on it if two put it in opposite orders, each by more than any stated margin, and it's otherwise too close to tell if one is within that margin. Signs are counted likewise. A percentage is null where the mean size is within the margin. Agreement between methods doesn't show that they're right.", "quantities": [{"quantity": "the free-energy barrier at 25 °C, in kJ/mol, as the largest rise from the separate reactants, their complex or an intermediate", "methods_and_checks": ["Each cluster is a free molecule, whose name gives the bond that breaks after a dash, or as atoms 1 and 2 of its SMILES, and one step's rate isn't a film's etch rate. The functionals' values are def2-TZVPD single points by PySCF 2.15.1, in SMD water unless another continuum is named, on B3LYP-D4's structures, which a learned potential proposed, and with B3LYP-D4's vibrations. Any CCSD(T) is Psi4 1.11's DLPNO, with MP2's correction to the basis limit and ωB97M-V's solvation. The separate reactants are the cluster alone, and the etchant with its waters, each at 1 mol/L but for water, which is pure. Every method's barrier is along the path whose top is the lowest found by ωB97M-V, though it may start from a minimum beside that path, and every method's highest free energy is on that same path, which needn't be the lowest by the other methods. These calculations missed their check against measurements. ωB97M-V's barriers are 13 kJ/mol (17%) off on average for molecules in water, and order 49 of 53 clearly different pairs rightly, but its differences are about as far off as the measured ones are large. Against films' etch rates it's 27 kJ/mol (30%) off for Si, Ge and their compounds, and 44 (54%) too low for metals' oxides. It orders only 24 of 35 clear pairs of films rightly, and wrongly makes nitride faster than silica in dilute HF, and Ge slower than Si in H₂O₂.", {"for": ["no further water molecules", "1 further water molecule"], "about": "The continuum alone hydrates a small ion too weakly, so with few waters the separate reactants lie too high, by tens of kJ/mol where there are none, and the levels above them are too low. The barrier can still be much higher, with so little water to carry a proton or hydrate the group that leaves."}], "members": [{"member": "no further water molecules", "note": "Associative.", "ωB97M-V": 14.4, "PBE0-D3(BJ)": 25.5, "r²SCAN-D4": 21.7, "LC-ωPBE-D3(BJ)": 21.8, "CCSD(T)": 19.5, "ωB97M-V in C-PCM": 14.4}, {"member": "1 further water molecule", "note": "Associative.", "ωB97M-V": 15.7, "PBE0-D3(BJ)": 28.4, "r²SCAN-D4": 24.3, "LC-ωPBE-D3(BJ)": 27.0, "CCSD(T)": 21.6, "ωB97M-V in C-PCM": 18.4}, {"member": "2 further water molecules", "note": "Associative.", "ωB97M-V": 28.5, "PBE0-D3(BJ)": 38.3, "r²SCAN-D4": 35.0, "LC-ωPBE-D3(BJ)": 49.8, "CCSD(T)": 35.7, "ωB97M-V in C-PCM": 27.0}, {"member": "3 further water molecules", "note": "Associative.", "ωB97M-V": 42.4, "PBE0-D3(BJ)": 48.8, "r²SCAN-D4": 42.5, "LC-ωPBE-D3(BJ)": 67.0, "CCSD(T)": 50.5, "ωB97M-V in C-PCM": 36.6}, {"member": "4 further water molecules", "note": "Associative.", "ωB97M-V": 56.0, "PBE0-D3(BJ)": 60.3, "r²SCAN-D4": 53.7, "LC-ωPBE-D3(BJ)": 77.7, "CCSD(T)": 64.2, "ωB97M-V in C-PCM": 48.5}, {"member": "6 further water molecules", "note": "Associative.", "ωB97M-V": 53.4, "PBE0-D3(BJ)": 52.8, "r²SCAN-D4": 50.6, "LC-ωPBE-D3(BJ)": 76.5, "ωB97M-V in C-PCM": 39.0}], "agreement": {"margin": 4.0, "all methods": {"on_each_member's_sign": {"agree": 6, "disagree": 0}, "on_each_pair's_order": {"agree": 12, "disagree": 0, "too_close_to_tell": 3}}, "PBE0-D3(BJ) against ωB97M-V": {"on_each_member's_sign": {"agree": 6, "disagree": 0}, "on_each_pair's_order": {"agree": 12, "disagree": 0, "too_close_to_tell": 3}, "mean_difference": 7.28, "mean_absolute_difference_as_percent_of_the_mean_size": 21.3, "mean_absolute_difference_in_changes_between_members_as_percent_of_their_mean_size": 27.0}, "r²SCAN-D4 against ωB97M-V": {"on_each_member's_sign": {"agree": 6, "disagree": 0}, "on_each_pair's_order": {"agree": 13, "disagree": 0, "too_close_to_tell": 2}, "mean_difference": 2.9, "mean_absolute_difference_as_percent_of_the_mean_size": 13.1, "mean_absolute_difference_in_changes_between_members_as_percent_of_their_mean_size": 27.5}, "LC-ωPBE-D3(BJ) against ωB97M-V": {"on_each_member's_sign": {"agree": 6, "disagree": 0}, "on_each_pair's_order": {"agree": 13, "disagree": 0, "too_close_to_tell": 2}, "mean_difference": 18.2, "mean_absolute_difference_as_percent_of_the_mean_size": 52.0, "mean_absolute_difference_in_changes_between_members_as_percent_of_their_mean_size": 36.4}, "ωB97M-V in C-PCM against ωB97M-V": {"on_each_member's_sign": {"agree": 6, "disagree": 0}, "on_each_pair's_order": {"agree": 12, "disagree": 0, "too_close_to_tell": 3}, "mean_difference": -4.42, "mean_absolute_difference_as_percent_of_the_mean_size": 15.2, "mean_absolute_difference_in_changes_between_members_as_percent_of_their_mean_size": 33.5}, "CCSD(T) against ωB97M-V": {"on_each_member's_sign": {"agree": 5, "disagree": 0}, "on_each_pair's_order": {"agree": 9, "disagree": 0, "too_close_to_tell": 1}, "mean_difference": 6.9, "mean_absolute_difference_as_percent_of_the_mean_size": 22.0, "mean_absolute_difference_in_changes_between_members_as_percent_of_their_mean_size": 7.6}}}, {"quantity": "the path's highest free energy above the separate reactants at 25 °C, in kJ/mol", "methods_and_checks": ["Each cluster is a free molecule, whose name gives the bond that breaks after a dash, or as atoms 1 and 2 of its SMILES, and one step's rate isn't a film's etch rate. The functionals' values are def2-TZVPD single points by PySCF 2.15.1, in SMD water unless another continuum is named, on B3LYP-D4's structures, which a learned potential proposed, and with B3LYP-D4's vibrations. Any CCSD(T) is Psi4 1.11's DLPNO, with MP2's correction to the basis limit and ωB97M-V's solvation. The separate reactants are the cluster alone, and the etchant with its waters, each at 1 mol/L but for water, which is pure. Every method's barrier is along the path whose top is the lowest found by ωB97M-V, though it may start from a minimum beside that path, and every method's highest free energy is on that same path, which needn't be the lowest by the other methods. These calculations missed their check against measurements. ωB97M-V's barriers are 13 kJ/mol (17%) off on average for molecules in water, and order 49 of 53 clearly different pairs rightly, but its differences are about as far off as the measured ones are large. Against films' etch rates it's 27 kJ/mol (30%) off for Si, Ge and their compounds, and 44 (54%) too low for metals' oxides. It orders only 24 of 35 clear pairs of films rightly, and wrongly makes nitride faster than silica in dilute HF, and Ge slower than Si in H₂O₂.", {"for": ["no further water molecules", "1 further water molecule"], "about": "The continuum alone hydrates a small ion too weakly, so with few waters the separate reactants lie too high, by tens of kJ/mol where there are none, and the levels above them are too low. The barrier can still be much higher, with so little water to carry a proton or hydrate the group that leaves."}], "members": [{"member": "no further water molecules", "ωB97M-V": -24.4, "PBE0-D3(BJ)": -19.3, "r²SCAN-D4": -30.5, "LC-ωPBE-D3(BJ)": -14.8, "CCSD(T)": -20.8, "ωB97M-V in C-PCM": -24.3}, {"member": "1 further water molecule", "ωB97M-V": 2.2, "PBE0-D3(BJ)": 10.6, "r²SCAN-D4": 0.3, "LC-ωPBE-D3(BJ)": 17.1, "CCSD(T)": 8.6, "ωB97M-V in C-PCM": 1.0}, {"member": "2 further water molecules", "ωB97M-V": 28.5, "PBE0-D3(BJ)": 36.2, "r²SCAN-D4": 27.7, "LC-ωPBE-D3(BJ)": 49.8, "CCSD(T)": 35.7, "ωB97M-V in C-PCM": 25.3}, {"member": "3 further water molecules", "ωB97M-V": 42.4, "PBE0-D3(BJ)": 48.8, "r²SCAN-D4": 42.5, "LC-ωPBE-D3(BJ)": 67.0, "CCSD(T)": 50.5, "ωB97M-V in C-PCM": 36.6}, {"member": "4 further water molecules", "ωB97M-V": 56.0, "PBE0-D3(BJ)": 60.3, "r²SCAN-D4": 53.7, "LC-ωPBE-D3(BJ)": 77.7, "CCSD(T)": 64.2, "ωB97M-V in C-PCM": 48.5}, {"member": "6 further water molecules", "ωB97M-V": 53.4, "PBE0-D3(BJ)": 52.8, "r²SCAN-D4": 50.6, "LC-ωPBE-D3(BJ)": 76.5, "ωB97M-V in C-PCM": 39.0}], "agreement": {"margin": 4.0, "all methods": {"on_each_member's_sign": {"agree": 5, "disagree": 0, "too_close_to_tell": 1}, "on_each_pair's_order": {"agree": 13, "disagree": 0, "too_close_to_tell": 2}}, "PBE0-D3(BJ) against ωB97M-V": {"on_each_member's_sign": {"agree": 5, "disagree": 0, "too_close_to_tell": 1}, "on_each_pair's_order": {"agree": 13, "disagree": 0, "too_close_to_tell": 2}, "mean_difference": 5.22, "mean_absolute_difference_as_percent_of_the_mean_size": 15.7, "mean_absolute_difference_in_changes_between_members_as_percent_of_their_mean_size": 9.9}, "r²SCAN-D4 against ωB97M-V": {"on_each_member's_sign": {"agree": 5, "disagree": 0, "too_close_to_tell": 1}, "on_each_pair's_order": {"agree": 14, "disagree": 0, "too_close_to_tell": 1}, "mean_difference": -2.3, "mean_absolute_difference_as_percent_of_the_mean_size": 6.8, "mean_absolute_difference_in_changes_between_members_as_percent_of_their_mean_size": 6.6}, "LC-ωPBE-D3(BJ) against ωB97M-V": {"on_each_member's_sign": {"agree": 5, "disagree": 0, "too_close_to_tell": 1}, "on_each_pair's_order": {"agree": 14, "disagree": 0, "too_close_to_tell": 1}, "mean_difference": 19.2, "mean_absolute_difference_as_percent_of_the_mean_size": 55.7, "mean_absolute_difference_in_changes_between_members_as_percent_of_their_mean_size": 17.6}, "ωB97M-V in C-PCM against ωB97M-V": {"on_each_member's_sign": {"agree": 5, "disagree": 0, "too_close_to_tell": 1}, "on_each_pair's_order": {"agree": 13, "disagree": 0, "too_close_to_tell": 2}, "mean_difference": -5.33, "mean_absolute_difference_as_percent_of_the_mean_size": 15.6, "mean_absolute_difference_in_changes_between_members_as_percent_of_their_mean_size": 16.5}, "CCSD(T) against ωB97M-V": {"on_each_member's_sign": {"agree": 4, "disagree": 0, "too_close_to_tell": 1}, "on_each_pair's_order": {"agree": 10, "disagree": 0}, "mean_difference": 6.7, "mean_absolute_difference_as_percent_of_the_mean_size": 21.8, "mean_absolute_difference_in_changes_between_members_as_percent_of_their_mean_size": 5.4}}}]}